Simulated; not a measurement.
{"series": "Adsorption of Br on monoclinic HfO₂(-111)", "what_changes": "how the surface is ended", "about": "These values are gathered from the members' own records, and the series may have further members that aren't given here. A pair of members is compared in the methods that have both. The methods disagree on it if two put it in opposite orders, each by more than any stated margin, and it's otherwise too close to tell if one is within that margin. Signs are counted likewise. A percentage is null where the mean size is within the margin. Agreement between methods doesn't show that they're right.", "quantities": [{"quantity": "adsorption energy, in eV", "methods_and_checks": ["Plane-wave PAW DFT, with one adsorbate in a periodic slab's cell. A learned potential proposed the poses, r²SCAN+rVV10 relaxed the best, and the other functionals took its lowest structure, which they relaxed again on metals and left as it was elsewhere, so another form may be lower in them. Each value is for the lowest structure found in which the adsorbate stays whole, counted from the clean slab and the free adsorbate, and is negative for binding. A member that reacted in every start, or in effect in its lowest structure, is missing. Reactions weren't searched for and no barrier was calculated, so a member with no remark on a lower product may be only metastable too. Members can also differ in their cell, as each one's coverage shows, and unlike surfaces in their slab's thickness and in how fully they're ended."], "members": [{"member": "bare monoclinic HfO₂(-111)", "note": "0.8 per nm²; Br bonded to the surface's Hf at 2.83 Å; its class is unchecked against measurements", "r²SCAN+rVV10": -1.3, "rev-vdW-DF2": -1.18, "RPBE-D3": -0.96, "HSE06-D3": -1.19, "ωB97M-V": -0.87}, {"member": "fluorinated monoclinic HfO₂(-111), with 18.3 F per nm²", "note": "0.8 per nm²; Br bonded to the surface's Hf at 3.09 Å, with 1 Hf–F bond of the slab opened; counted from a metastable form of the clean slab; its class is unchecked against measurements", "r²SCAN+rVV10": -0.43, "rev-vdW-DF2": -0.34, "RPBE-D3": -0.16, "HSE06-D3": -0.42, "ωB97M-V": -0.31}, {"member": "hydroxylated monoclinic HfO₂(-111), with 2.3 terminal OH and 2.3 bridging OH per nm²", "note": "0.8 per nm²; Br bonded to the surface's Hf at 2.81 Å, hydrogen-bonded; its class is unchecked against measurements", "r²SCAN+rVV10": -1.08, "rev-vdW-DF2": -1.01, "RPBE-D3": -0.84, "HSE06-D3": -0.98, "ωB97M-V": -0.67}], "agreement": {"margin": 0.05, "all methods": {"on_each_member's_sign": {"agree": 3, "disagree": 0}, "on_each_pair's_order": {"agree": 3, "disagree": 0}}, "rev-vdW-DF2 against r²SCAN+rVV10": {"on_each_member's_sign": {"agree": 3, "disagree": 0}, "on_each_pair's_order": {"agree": 3, "disagree": 0}, "mean_difference": 0.0933, "mean_absolute_difference_as_percent_of_the_mean_size": 10.0, "mean_absolute_difference_in_changes_between_members_as_percent_of_their_mean_size": 5.7}, "RPBE-D3 against r²SCAN+rVV10": {"on_each_member's_sign": {"agree": 3, "disagree": 0}, "on_each_pair's_order": {"agree": 3, "disagree": 0}, "mean_difference": 0.283, "mean_absolute_difference_as_percent_of_the_mean_size": 30.2, "mean_absolute_difference_in_changes_between_members_as_percent_of_their_mean_size": 11.5}, "HSE06-D3 against r²SCAN+rVV10": {"on_each_member's_sign": {"agree": 3, "disagree": 0}, "on_each_pair's_order": {"agree": 3, "disagree": 0}, "mean_difference": 0.0733, "mean_absolute_difference_as_percent_of_the_mean_size": 7.8, "mean_absolute_difference_in_changes_between_members_as_percent_of_their_mean_size": 11.5}, "ωB97M-V against r²SCAN+rVV10": {"on_each_member's_sign": {"agree": 3, "disagree": 0}, "on_each_pair's_order": {"agree": 3, "disagree": 0}, "mean_difference": 0.32, "mean_absolute_difference_as_percent_of_the_mean_size": 34.2, "mean_absolute_difference_in_changes_between_members_as_percent_of_their_mean_size": 35.6}}}]}